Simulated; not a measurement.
{"formula": "NaLaPo2", "space_group": "R-3m", "property": "band gap", "method": {"name": "HSE06, without phonons or spin–orbit coupling, but for the values that name the coupling", "program": "dft", "known_error": "We have no test against measurement on compounds of Po or At, and in our tests on 56 of Tl, Pb or Bi, HSE06 without spin–orbit coupling missed the measured gap by 0.5 eV on average, and was usually too wide."}, "notes": ["HSE06's band edges were sought on its k-mesh, at points where the ground state's bands lie at or near their edges, and where its own levels pointed to a narrower gap. So a place that symmetry doesn't fix is usually taken from those bands, and is only rough.", "The change that spin–orbit coupling makes to the gap is from HSE06 made self-consistent with it.", "The gap with the coupling is the one to compare with measurement.", "In our tests on 16 gaps under 4 eV, HSE06 with the coupling was 0.2 eV narrower than measured on average, and it can be 1 eV narrower in an ionic crystal.", "Coordinates of k are in the reciprocal axes of the conventional cell.", "The remaining notes are on the crystal's structure and ground state.", "Nearly all the compounds of Po from which the hull is built are copies of like elements' compounds, so a missing competing phase is likelier than usual."], "structure": {"cell": {"a": 4.707, "c": 22.719}, "sites": [["Na", "3a", 0, 0, 0], ["La", "3b", 0, 0, 0.5], ["Po", "6c", 0, 0, 0.2494]], "relaxed_in": "r²SCAN+rVV10", "starting_structure": "a guess, made by putting other elements into another crystal's structure, with its cell estimated from like compounds, by learned potentials and a fit to DFT's volumes"}, "values": {"band_gap_eV": 1.72, "gap_type": "indirect", "valence_top_at": "near k = (0.05, 0.05, 0)", "conduction_bottom_at": "zone-boundary point k = (0, 0.5, 1)", "least_direct_gap_eV": 2.61, "least_direct_gap_at": "zone-boundary point k = (0, 0.5, 1)", "band_gap_with_spin_orbit_eV": 0.96, "least_direct_gap_with_spin_orbit_eV": 1.94}, "ground_state": {"method": "r²SCAN+rVV10", "program": "dft", "energy_above_hull_meV_per_atom": 0, "band_gap_eV": 1.54, "band_gap_with_spin_orbit_eV": 0.9, "magnetic_order": "none"}, "run_times": {"this_property": ["HSE06 single point with band energies, 2 runs (4 atoms): 8 s (36 k-points, bands at 1 k-point) and 17 s (64 k-points, bands at 6 k-points) on 16 vCPUs (AMD EPYC).", "HSE06+SOC single point with band energies (4 atoms, 36 k-points, bands at 1 k-point): 58 s on 16 vCPUs (AMD EPYC).", "Together these used 22 vCPU-minutes."]}}